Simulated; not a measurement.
{"material": "C2/m TaAs₂(20-1) on I-42d MgGeAs₂(110)", "family": "metals on semiconductors and insulators", "design": {"substrate": "MgGeAs2", "film": "TaAs2", "fit": 1}, "method": "One abrupt interface between two stoichiometric slabs in vacuum, at 0 K, with the film strained to the substrate. Indices are on the axes of each space group's standard setting. Each crystal was relaxed beforehand in r²SCAN+rVV10 in VASP. The learned potential PET-MAD ranked its faces and endings, and with D3 chose the arrangement, and but for magnetic metals and some other magnets set the film's thinning and inner displacements and each slab's far face, which DFT holds as they are. r²SCAN+rVV10 in our DFT code (PAW, 480 eV, dipole correction) relaxed up to 6 Å on each side of the interface, and the same atoms of each slab alone, for up to three pairs of endings. The values are those of the pair with the highest work of separation less the cost of its two cuts, which is the potential's less what the bare slabs gain in DFT. Band edges are those of the unstrained bulk crystals in HSE06, plus any spin–orbit shift from r²SCAN in VASP, lined up by the atoms' potentials in each slab's middle, and followed to the interface along any field there.", "check_against_measurements": {"summary": "The barriers were compared with published measurements on 249 pairs, whatever face was measured and with a pair's two barriers related by its measured gap, and were 0.45 eV off for electrons and 0.53 for holes (root mean square), with the largest misses on wide gaps. Their differences between two substrates under one metal beat predicting none, though for electrons only narrowly without the gaps of over 5 eV, but those between two metals on one substrate didn't: they were 0.44 eV off against 0.38, though 70% of those measured at 0.2 eV or more had the right sign. The works were compared with those of 62 pairs, mostly from liquid drops on ceramics or glass and then raised by 28% (the median by which the solid metals' calculated surface energies exceed their liquids' measured surface tensions), and were 0.76 J/m² too high on average, most of all on nitrides, SiC and diamond, and their differences were worse than predicting none (1.04 against 0.54 J/m²). The dipole is unchecked. Where two metals' barriers were calculated to differ by 0.65 eV or more, the measured difference was typically a third of that, so a ranking of metals is the calculation's, and may not hold in real contacts. The 25 electron barriers that were calculated at 0.6 eV or less, with 1.5 eV or more for holes, were 0.5 eV too low on average. About a fifth of the library was added after this comparison: most of its magnets, ordered alloys and semimetals, every crystal of over 24 atoms, and those with Pr, Nd or a noble gas. Eleven electron barriers with those metals, seven of them Cr's, were then 0.77 eV off, or 0.43 without Cr on BN, which was 2.2 eV too low. Three more were stopped unfinished.", "properties": {"electron barrier": {"bar": "missed, with an error in a change of substrate of 0.63 eV, against a bar of 0.40 and 1.31 for predicting no change", "least_change_taken_as_resolved": "0.65 eV"}, "hole barrier": {"bar": "missed, with an error in a change of substrate of 0.80 eV, against a bar of 0.40 and 1.71 for predicting no change", "least_change_taken_as_resolved": "0.8 eV"}}, "failed": {"a barrier's change between two metals on one substrate": "an error of 0.44 eV, against a bar of 0.40 and 0.38 for predicting no change", "work of separation": "an error in a change of 1.04 J/m², against a bar of 0.45 and 0.54 for predicting no change"}}, "known_limit": "Against measurements of liquid metals on crystals with a gap, this method's works of separation did worse than predicting no change. They are those of ideal, clean faces, and can be many times the measured ones, above all on diamond, SiC and nitrides. Our DFT code often warns that a k-mesh, which is shifted off Γ, lacks the crystal's symmetry. For 107 bulk crystals with that warning, the HSE06 gaps were within 0.1 eV of VASP's. Its effect on the slabs is untested.", "warnings": ["Nothing tests how far the two crystals would react in time, or whether this interface could be grown. Other faces, endings or oxygen contents can give very different values."], "caution": "Some of these results are doubtful; see the notes after them.", "substrate": {"formula": "MgGeAs2", "space_group": "I-42d", "lattice_lengths_A": [5.944, 5.944, 11.071], "face": "(110)", "cells_in_the_ending": 1, "outer_planes_before_relaxing": "MgGeAs₂, MgGeAs₂ at 2.2 Å", "on_the_relaxed_bare_face": "each element's outermost atom lies at a depth of 0.0 Å for As, 0.8 Å for Mg and 0.9 Å for Ge", "hse06_gap_eV": 1.51, "r2scan_rvv10_gap_without_spin_orbit_coupling_eV": 1.25, "spin_orbit_coupling_included": true, "bare_ionisation_energy_eV": 5.35, "bare_electron_affinity_eV": 3.83}, "film": {"formula": "TaAs2", "space_group": "C2/m", "lattice_lengths_A": [9.348, 3.406, 7.78], "face": "(20-1)", "cells_in_the_ending": 1, "outer_planes_before_relaxing": "As₂, Ta at 0.8 Å, Ta at 1.9 Å, As₂ at 2.6 Å", "on_the_relaxed_bare_face": "each element's outermost atom lies at a depth of 0.0 Å for As and 0.8 Å for Ta", "note": "The lattice lengths are the unstrained crystal's, and the bare levels the strained film's.", "bare_work_function_eV": 5.2}, "fit": "2 cells of TaAs₂(20-1) on 1 of MgGeAs₂(110), with [112] along [1-11], in 46.5 Å² and 80 atoms; the film is strained by +2.3% and −1.8% in the plane and +0.1% along its normal", "values": {"electron_barrier_eV": 0.79, "hole_barrier_eV": 0.73, "work_of_separation_J_per_m2": 1.42, "shortest_distance_across_A": 2.5, "interface_dipole_eV": 0.58}, "standard_errors": {}, "definitions": {"electron_barrier_eV": "The substrate's conduction edge less the Fermi level.", "hole_barrier_eV": "The Fermi level less the substrate's valence edge.", "work_of_separation_J_per_m2": "The energy to part the interface into two relaxed slabs, with the film still strained.", "shortest_distance_across_A": "The shortest distance between an atom of the substrate and one of the film.", "interface_dipole_eV": "How far joining raises the film's levels against the substrate's, from where a common vacuum level puts them."}, "search": ["the learned potential PET-MAD, with D3's dispersion, relaxed 32 placings, and has a work of separation of 1.49 J/m² for this one", "MgGeAs₂ ends, before relaxing and in one cell of its face, in MgGeAs₂, MgGeAs₂ at 2.2 Å", "TaAs₂ ends, before relaxing and in one cell of its face, in As₂, Ta at 0.8 Å, Ta at 1.9 Å, As₂ at 2.6 Å"], "other_endings": [], "bonding": "shortest distance across 2.50 Å (As–As, the film's atom first); contacts within 1.17 times their covalent radii and 0.7 Å of both atoms' shortest: As–As 4.3 per nm² at 2.50–2.58 Å, As–Mg 4.3 per nm² at 2.59–2.89 Å, Ta–As 2.1 per nm² at 2.72 Å, Ta–Ge 2.1 per nm² at 2.79 Å", "structure": {"cell_A": [[6.95, 0.0, 0.0], [-1.867, 6.695, 0.0], [0.0, 0.0, 50.4]], "symbols": "As Mg Ge As As Mg Ge As As Mg Ge As As Mg Ge As As Mg Ge As As Mg Ge As As Mg Ge As As Mg Ge As As Mg Ge As As Mg Ge As As Mg Ge As As As Ta Ta As As As As Ta Ta As As As As Ta Ta As As As As Ta Ta As As As As Ta Ta As As As As Ta Ta As As", "substrate_atoms": 44, "positions_from_the_learned_potential_A": [[2.47, 0.64, 7.52], [2.82, 3.09, 8.29], [-1.38, 6.54, 8.38], [5.22, 4.19, 7.89], [5.89, 0.88, 9.89], [3.42, 0.01, 9.91], [-0.91, 3.31, 10.01], [1.39, 4.11, 10.18], [4.88, 4.09, 12.03], [5.07, 6.69, 12.14], [2.56, 3.35, 12.15], [2.45, 0.91, 12.21], [1.5, 4.27, 14.14], [-0.93, 3.35, 14.24], [1.61, 6.7, 14.24], [5.79, 0.75, 14.35], [2.31, 0.75, 16.24], [2.54, 3.35, 16.34], [-1.87, 6.7, 16.34], [4.98, 4.27, 16.45], [5.91, 0.92, 18.34], [1.61, 6.7, 18.45], [-0.93, 3.35, 18.45], [1.38, 4.1, 18.55], [4.85, 4.1, 20.44], [-1.87, 6.7, 20.55], [2.54, 3.35, 20.55], [2.44, 0.92, 20.65], [1.5, 4.27, 22.54], [-0.93, 3.35, 22.65], [1.61, 6.7, 22.65], [5.79, 0.75, 22.75], [2.29, 0.8, 24.62], [2.52, 3.4, 24.77], [5.09, 6.66, 24.74], [4.98, 4.22, 24.86], [5.97, 0.82, 26.79], [3.42, 0.15, 26.87], [-0.84, 3.23, 26.78], [1.33, 4.27, 26.91], [4.83, 4.09, 28.65], [-1.59, 6.65, 28.94], [2.42, 3.68, 28.98], [2.55, 1.22, 29.14], [4.79, 3.28, 42.88], [1.41, 4.23, 42.73], [-0.82, 5.42, 42.03], [3.43, 4.72, 40.98], [1.13, 5.9, 40.36], [5.77, 3.54, 40.13], [3.7, 4.78, 38.26], [0.46, 5.74, 38.04], [-0.92, 3.59, 37.44], [2.43, 6.24, 36.33], [1.05, 4.08, 35.73], [4.77, 5.06, 35.52], [2.69, 6.3, 33.65], [0.38, 3.94, 33.37], [5.01, 5.14, 32.82], [2.34, 4.43, 31.68], [0.08, 5.58, 31.09], [4.68, 3.25, 30.98], [3.86, 6.62, 42.88], [2.35, 0.89, 42.73], [0.11, 2.08, 42.03], [4.36, 1.37, 40.98], [2.07, 2.55, 40.36], [6.71, 0.19, 40.13], [4.63, 1.43, 38.26], [1.39, 2.39, 38.04], [0.01, 0.24, 37.44], [3.36, 2.89, 36.33], [1.98, 0.73, 35.73], [5.69, 1.7, 35.52], [3.62, 2.96, 33.64], [1.33, 0.58, 33.41], [5.95, 1.74, 32.82], [3.29, 1.08, 31.74], [1.0, 2.27, 31.15], [3.65, 6.59, 30.88]], "relaxed_positions_A": [[2.47, 0.64, 7.52], [2.82, 3.09, 8.29], [-1.38, 6.54, 8.38], [5.22, 4.19, 7.89], [5.89, 0.88, 9.89], [3.42, 0.01, 9.91], [-0.91, 3.31, 10.01], [1.39, 4.11, 10.18], [4.88, 4.09, 12.03], [5.07, 6.69, 12.14], [2.56, 3.35, 12.15], [2.45, 0.91, 12.21], [1.5, 4.27, 14.14], [-0.93, 3.35, 14.24], [1.61, 6.7, 14.24], [5.79, 0.75, 14.35], [2.31, 0.75, 16.24], [2.54, 3.35, 16.34], [-1.87, 6.7, 16.34], [4.98, 4.27, 16.45], [5.91, 0.92, 18.34], [1.61, 6.7, 18.45], [-0.93, 3.35, 18.45], [1.38, 4.1, 18.55], [4.85, 4.1, 20.44], [-1.87, 6.7, 20.55], [2.54, 3.35, 20.55], [2.44, 0.92, 20.65], [1.5, 4.27, 22.54], [-0.93, 3.35, 22.65], [1.61, 6.7, 22.65], [5.79, 0.75, 22.75], [2.27, 0.81, 24.61], [2.52, 3.41, 24.77], [5.08, 6.65, 24.74], [4.99, 4.22, 24.85], [5.94, 0.82, 26.78], [3.36, 0.17, 26.88], [-0.83, 3.24, 26.78], [1.34, 4.29, 26.9], [4.86, 4.08, 28.66], [-1.58, 6.62, 28.9], [2.46, 3.76, 28.99], [2.48, 1.32, 29.2], [4.81, 3.24, 42.92], [1.43, 4.2, 42.76], [-0.8, 5.39, 42.06], [3.45, 4.69, 41.02], [1.15, 5.87, 40.39], [5.79, 3.5, 40.16], [3.72, 4.75, 38.29], [0.48, 5.71, 38.08], [-0.9, 3.56, 37.47], [2.45, 6.21, 36.37], [1.07, 4.05, 35.76], [4.79, 5.03, 35.55], [2.72, 6.28, 33.67], [0.41, 3.94, 33.38], [5.04, 5.12, 32.85], [2.37, 4.43, 31.7], [0.09, 5.58, 31.03], [4.7, 3.24, 31.01], [3.88, 6.59, 42.92], [2.37, 0.86, 42.76], [0.13, 2.04, 42.06], [4.39, 1.34, 41.02], [2.09, 2.52, 40.39], [6.73, 0.16, 40.16], [4.65, 1.4, 38.29], [1.42, 2.36, 38.08], [0.03, 0.21, 37.47], [3.38, 2.86, 36.37], [2.0, 0.7, 35.76], [5.72, 1.67, 35.55], [3.64, 2.94, 33.64], [1.37, 0.55, 33.42], [5.99, 1.71, 32.83], [3.32, 1.05, 31.77], [1.06, 2.23, 31.15], [3.73, 6.58, 30.89]], "largest_force_eV_per_A": 0.054}, "notes_on_the_results": {"warnings": ["TaAs₂ has few states at its Fermi level, which its faces, strain or doping can therefore move, and it's calculated without spin–orbit coupling."]}, "run_times": ["structure search with the learned potential PET-MAD and D3 (80 atoms): 128 s on 16 vCPUs (AMD EPYC).", "r²SCAN+rVV10 potentials and edges of a bulk crystal in our DFT code (8 atoms): 6 s on 16 vCPUs (AMD EPYC).", "HSE06 band edges of a bulk crystal in our DFT code (8 atoms): 21 s on 16 vCPUs (AMD EPYC).", "r²SCAN+rVV10 relaxation of a slab in our DFT code, 3 runs (36 to 80 atoms): 109 to 473 s each on 16 vCPUs (Intel Xeon).", "r²SCAN+rVV10 single point of a slab in our DFT code (80 atoms): 570 s on 60 vCPUs (AMD EPYC).", "r²SCAN+rVV10 single point of a slab in our DFT code, 2 runs (36 to 44 atoms): 184 to 239 s each on 16 vCPUs (Intel Xeon)."]}